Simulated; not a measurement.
{"reaction": "Ir(acac)(cod) + HI → IrH(acac)(cod)I", "what": "Oxidative addition in the gas: the metal inserts into the I–H bond of HI.", "abbreviations": {"acac": "acetylacetonate, C5H7O2", "cod": "1,5-cyclooctadiene, C8H12"}, "about": "One reaction of two uncharged molecules in the gas. The first is a precursor for atomic layer or chemical vapour deposition, a fragment of one or the product of its earlier exchanges, and the other a co-reactant, etchant, by-product or radical that it may meet. Such reactions run where doses overlap, and are only analogues of those on a surface. The reaction was listed by rule, so the same pair may react faster in another way, and its molecules may never have been made. Each is taken as a monomer, though some, such as BH3 and many of Al's, dimerise. Formulas show which atoms are joined, and no multiple bonds.", "method": {"program": "PySCF 2.15.1, in Gaussian basis sets with density fitting. Elements beyond Kr have scalar-relativistic core potentials, and lighter ones no relativity.", "search": "The learned potential OrbMol-v2 searched each molecule's shapes, conformers and spins. It sought the path from random guesses with the bonds half made, and by drawing the free molecules together, and followed each saddle down on both sides. Isomers of one complex are taken to interconvert freely.", "structures": "The lowest few forms of each molecule and the lowest path's saddles were relaxed in ωB97X-D3(BJ), in def2-TZVP with def2-SVP on C and H. So were that path's intermediates, and the reactants' complex and the deepest one where the potential binds them by over 34 kJ/mol, in one whole spin. That functional also gave the harmonic vibrations (by finite differences), the dipoles, the Mayer bond orders and the Hirshfeld charges, whose free atoms are spherical, spin-restricted Hartree–Fock ones.", "energies": "Single points on those structures in def2-TZVPD, with no counterpoise correction. ωB97M-V is the main method, and each molecule has the spin that is lowest in it. Open shells are unrestricted, and so is a singlet saddle, pair's complex or molecule with a partly filled d shell, where ωB97X-D3(BJ) finds that lower. Those states were tested for stability only in that functional, from which the others start. The d⁰ molecules of Cr, Ru and Os were tested too, unless a doubt says otherwise, but are taken as open shells only where all four functionals prefer that by 8 kJ/mol or more, since exact exchange favours it. Other singlet molecules are restricted and untested. r²SCAN has no exact exchange, and usually puts barriers too low. Spin–orbit coupling is left out, but for the levels of free O, OH and halogen atoms, which are from separate first-order PBE0 runs in our DFT code.", "thermal_terms": "Ideal gases at 1 bar, of rigid rotors with unscaled harmonic vibrations, each in one conformer. The entropy of modes under about 100 cm⁻¹ is damped by Grimme's formula. All the methods share these terms.", "rates": "Transition-state theory from the free reactants over each saddle, with Eckart's tunnelling. That is in series with their meeting, as hard spheres 5 Å across, and with the products' parting, by detailed balance with such a meeting (or for a single product, with its falling apart at kT/h). They're forward rates, in the limit of high pressure, with any complex in a steady state. An error of 10 kJ/mol changes one eightfold at 300 °C. The shared entropies' error can be tenfold too, and isn't in the spread."}, "known_errors": ["Against measurements on small molecules, ωB97M-V missed three of our five marks. Its reaction enthalpies are off by 7 kJ/mol on average (8%) in 27 cases with no transition metal, which passed, and by 20 (24%) in 14 with one, which missed. Its 16 rates of abstraction are off threefold on average, which passed. Its 12 other rates are off twentyfold, and their changes between like cases by 106%, which missed. The worst are its only two of transition metals: Ti(NMe2)4 with NH3 is ten million times too slow, for no known reason, and Fe(CO)4 with H2, which changes spin, 20,000 times too fast. Its 20 activation energies are off by 7 kJ/mol (42%), which missed. In that order CCSD(T), which lacks that Ti case, is off by 6%, 16%, elevenfold, eightfold and 21%. Four more cases have no calculated rate. Nearly all the rates are of silanes and germanes, and none is of Mo, W, Ru, Rh or Ir, nor of an exchange between centres, a silylation, an addition to an oxo or a transfer of O.", "In 47 random cases with a rate, most of them small, a separate search from other random starts gave one over ten times higher in 1 (2%), by 300,000 times, and over ten times lower in 2.", "DFT refines only the potential's lowest saddle for a stage, unless that fails. "], "molecules": {"Ir(acac)(cod)": {"spin": "singlet", "charges_e": ["Ir +0.20"], "dipole_D": 1.87, "symmetry_number": 2}, "HI": {"spin": "singlet", "reacting_bonds": ["I–H 1.61 Å, order 0.99"], "charges_e": ["I -0.06"], "dipole_D": 0.51, "symmetry_number": 1}, "IrH(acac)(cod)I": {"spin": "singlet", "reacting_bonds": ["Ir–I 2.64 Å, order 0.81", "Ir–H 1.56 Å, order 0.84"], "charges_e": ["Ir +0.27"], "dipole_D": 5.59, "symmetry_number": 1}}, "the_parted_bond_in_the_product": "I–H 2.86 Å, order 0.04", "reaction_enthalpy_at_298_K_kJ_mol": {"ωB97M-V": -90.7, "PW6B95-D3(BJ)": -82.5, "PBE0-D3(BJ)": -88.9, "r²SCAN-D4": -94.7, "range": "12.2 kJ/mol, 14% of their mean size", "signs": "agree"}, "of_which_zero_point_kJ_mol": 16.6, "reaction_entropy_at_298_K_J_mol_K": -155.7, "ωB97M-V_reaction_free_energy_at_1_bar_kJ_mol": {"100 °C": -32.2, "200 °C": -16.0, "300 °C": 0.2, "400 °C": 16.4}, "paths": [{"whole_spin": "singlet", "tries": 208, "path": "The lowest found. A lower one may exist.", "stages": [{"imaginary_mode_cm-1": "94i", "enthalpy_over_the_free_reactants_at_298_K_kJ_mol": {"ωB97M-V": -11.2, "PW6B95-D3(BJ)": -19.0, "PBE0-D3(BJ)": -30.4, "r²SCAN-D4": -37.9, "range": "26.7 kJ/mol, 108% of their mean size", "signs": "agree"}, "of_which_zero_point_kJ_mol": 7.4, "entropy_at_298_K_J_mol_K": -162.4, "parting": ["I–H 1.89 Å, order 0.50"], "forming": ["Ir–I 3.05 Å, order 0.41", "Ir–H 1.66 Å, order 0.47"], "charge_on_the_first_reactants_atoms_e": 0.18, "structure_Å": "Ir 0.00 0.00 0.00; C -4.05 1.48 0.73; H -3.78 2.44 1.19; H -4.93 1.62 0.08; H -4.31 0.79 1.55; C -2.87 0.92 -0.01; O -1.78 0.92 0.65; C -3.04 0.44 -1.32; H -4.04 0.50 -1.74; C -2.04 -0.07 -2.16; C -2.40 -0.49 -3.56; H -1.70 -0.02 -4.27; H -2.26 -1.58 -3.64; H -3.43 -0.23 -3.83; O -0.80 -0.22 -1.87; C 0.90 -0.37 1.91; H 0.13 -0.78 2.57; C 0.87 1.01 1.66; H 0.05 1.57 2.11; C 2.12 1.82 1.30; H 2.06 2.81 1.80; H 3.01 1.33 1.72; C 2.24 2.01 -0.21; H 3.29 2.16 -0.52; H 1.70 2.91 -0.52; C 1.63 0.84 -0.97; H 1.35 1.07 -2.00; C 1.90 -0.55 -0.70; H 1.83 -1.22 -1.56; C 2.86 -1.00 0.40; H 3.67 -0.27 0.52; H 3.35 -1.94 0.09; C 2.13 -1.24 1.74; H 1.79 -2.29 1.78; H 2.81 -1.10 2.60; I -1.49 -2.60 0.57; H 0.07 -1.65 0.08"}], "lowest_complexes_found": [{"what": "the reactants' complex", "enthalpy_over_the_free_reactants_at_298_K_kJ_mol": {"ωB97M-V": -39.6, "PW6B95-D3(BJ)": -49.2, "PBE0-D3(BJ)": -61.1, "r²SCAN-D4": -69.7, "range": "30.1 kJ/mol, 55% of their mean size", "signs": "agree"}, "entropy_at_298_K_J_mol_K": -144.8, "parting": ["I–H 1.74 Å, order 0.67"], "forming": ["Ir–I 3.55 Å, order 0.21", "Ir–H 1.84 Å, order 0.30"], "charge_on_the_first_reactants_atoms_e": 0.18}]}], "rates": {"°C": [100, 200, 300, 400], "log10_rate_constant_cm3_per_molecule_and_s": {"ωB97M-V": [-13.4, -13.6, -13.7, -13.8], "PW6B95-D3(BJ)": [-12.3, -12.7, -13.0, -13.2], "PBE0-D3(BJ)": [-10.7, -11.5, -12.0, -12.3], "r²SCAN-D4": [-9.9, -10.7, -11.3, -11.7], "range": [3.5, 2.9, 2.4, 2.1]}, "ωB97M-V_log10_chance_per_collision": [-3.7, -4.0, -4.2, -4.3], "ωB97M-V_limited_at_300_°C_by": "a saddle", "ωB97M-V_tunnelling_factor_at_the_highest_saddle": [1.0, 1.0, 1.0, 1.0]}, "doubts": ["A single product has to lose its energy in collisions, so at a reactor's low pressure the rate can be far lower, or the product may fall apart in another way.", "Some of these results are doubtful; see the notes after them."], "notes_on_the_results": {"doubts": ["Its highest saddle lies below the free reactants in electronic energy, where transition-state theory overstates the rate. No barrier was sought on the way into the complex before it."]}, "run_times": ["search over shapes, conformers and spins, with the learned potential OrbMol-v2, 2 runs (35 to 37 atoms): 185 to 285 s each on 16 vCPUs (AMD EPYC).", "ωB97X-D3(BJ) relaxations and vibrations, and single points in four functionals, in PySCF (35 atoms): 6,619 s on 16 vCPUs (AMD EPYC).", "search over shapes, conformers and spins, with the learned potential OrbMol-v2 (2 atoms): 7 s on 4 vCPUs (Intel Xeon).", "ωB97X-D3(BJ) relaxations and vibrations, and single points in four functionals, in PySCF (2 atoms): 11 s on 4 vCPUs (AMD EPYC).", "ωB97X-D3(BJ) relaxations and vibrations, and single points in four functionals, in PySCF (37 atoms): 8,073 s on 32 vCPUs (AMD EPYC).", "search for a reaction's path, with the learned potential OrbMol-v2, 2 runs (37 atoms): 1,296 to 1,932 s each on 16 vCPUs (AMD EPYC, Intel Xeon).", "ωB97X-D3(BJ) saddle search and vibrations, and single points in four functionals, in PySCF (37 atoms): 5,786 s on 32 vCPUs (AMD EPYC).", "ωB97X-D3(BJ) relaxation of a complex, its vibrations, and single points in four functionals, in PySCF (37 atoms): 8,471 s on 32 vCPUs (AMD EPYC)."]}